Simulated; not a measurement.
{"material": "P6₃/mmc C(0001) on Pbam PbZrO₃(100)", "family": "metals on semiconductors and insulators", "design": {"substrate": "PbZrO3", "film": "C P6_3/mmc", "fit": 1}, "method": "One abrupt interface between two stoichiometric slabs in vacuum, at 0 K, with the film strained to the substrate. Indices are on the axes of each space group's standard setting. Each crystal was relaxed beforehand in r²SCAN+rVV10 in VASP. The learned potential PET-MAD ranked its faces and endings, and with D3 chose the arrangement, and but for magnetic metals and some other magnets set the film's thinning and inner displacements and each slab's far face, which DFT holds as they are. r²SCAN+rVV10 in our DFT code (PAW, 480 eV, dipole correction) relaxed up to 6 Å on each side of the interface, and the same atoms of each slab alone, for up to three pairs of endings. The values are those of the pair with the highest work of separation less the cost of its two cuts, which is the potential's less what the bare slabs gain in DFT. Band edges are those of the unstrained bulk crystals in HSE06, plus any spin–orbit shift from r²SCAN in VASP, lined up by the atoms' potentials in each slab's middle, and followed to the interface along any field there.", "check_against_measurements": {"summary": "The barriers were compared with published measurements on 249 pairs, whatever face was measured and with a pair's two barriers related by its measured gap, and were 0.45 eV off for electrons and 0.53 for holes (root mean square), with the largest misses on wide gaps. Their differences between two substrates under one metal beat predicting none, though for electrons only narrowly without the gaps of over 5 eV, but those between two metals on one substrate didn't: they were 0.44 eV off against 0.38, though 70% of those measured at 0.2 eV or more had the right sign. The works were compared with those of 62 pairs, mostly from liquid drops on ceramics or glass and then raised by 28% (the median by which the solid metals' calculated surface energies exceed their liquids' measured surface tensions), and were 0.76 J/m² too high on average, most of all on nitrides, SiC and diamond, and their differences were worse than predicting none (1.04 against 0.54 J/m²). The dipole is unchecked. Where two metals' barriers were calculated to differ by 0.65 eV or more, the measured difference was typically a third of that, so a ranking of metals is the calculation's, and may not hold in real contacts. The 25 electron barriers that were calculated at 0.6 eV or less, with 1.5 eV or more for holes, were 0.5 eV too low on average. About a fifth of the library was added after this comparison: most of its magnets, ordered alloys and semimetals, every crystal of over 24 atoms, and those with Pr, Nd or a noble gas. Eleven electron barriers with those metals, seven of them Cr's, were then 0.77 eV off, or 0.43 without Cr on BN, which was 2.2 eV too low. Three more were stopped unfinished.", "properties": {"electron barrier": {"bar": "missed, with an error in a change of substrate of 0.63 eV, against a bar of 0.40 and 1.31 for predicting no change", "least_change_taken_as_resolved": "0.65 eV"}, "hole barrier": {"bar": "missed, with an error in a change of substrate of 0.80 eV, against a bar of 0.40 and 1.71 for predicting no change", "least_change_taken_as_resolved": "0.8 eV"}}, "failed": {"a barrier's change between two metals on one substrate": "an error of 0.44 eV, against a bar of 0.40 and 0.38 for predicting no change", "work of separation": "an error in a change of 1.04 J/m², against a bar of 0.45 and 0.54 for predicting no change"}}, "known_limit": "Against measurements of liquid metals on crystals with a gap, this method's works of separation did worse than predicting no change. They are those of ideal, clean faces, and can be many times the measured ones, above all on diamond, SiC and nitrides.", "warnings": ["Only those faces of PbZrO₃ that have small cells were tried, so it may have one of lower energy.", "Nothing tests how far the two crystals would react in time, or whether this interface could be grown. Other faces, endings or oxygen contents can give very different values."], "caution": "Some of these results are doubtful; see the notes after them.", "substrate": {"formula": "PbZrO3", "space_group": "Pbam", "lattice_lengths_A": [5.88, 11.804, 8.193], "face": "(100)", "cells_in_the_ending": 1, "outer_planes_before_relaxing": "O₂, Pb₂Zr₂ at 0.4 Å, O₆ at 1.7 Å, O₂ at 1.9 Å (the cut goes through a plane of Pb₃Zr₄O₃, and leaves it partly filled, with Pb₂Zr₂O)", "on_the_relaxed_bare_face": "each element's outermost atom lies at a depth of 0.0 Å for O, 0.6 Å for Zr and 0.8 Å for Pb", "hse06_gap_eV": 3.53, "r2scan_rvv10_gap_without_spin_orbit_coupling_eV": 3.12, "spin_orbit_coupling_included": true, "bare_ionisation_energy_eV": 5.63, "bare_electron_affinity_eV": 2.1}, "film": {"formula": "C", "space_group": "P6_3/mmc", "lattice_lengths_A": [2.456, 2.456, 6.64], "face": "(0001)", "cells_in_the_ending": 1, "outer_planes_before_relaxing": "C₂, C₂ at 3.3 Å", "note": "The lattice lengths are the unstrained crystal's, and the bare levels the strained film's.", "bare_work_function_eV": 4.05}, "fit": "20 cells of C(0001) on 1 of PbZrO₃(100), with [10-10] along [001], in 96.7 Å² and 300 atoms; the film is strained by −3.7% and −3.9% in the plane and −1.8% along its normal", "values": {"electron_barrier_eV": 2.48, "hole_barrier_eV": 1.05, "work_of_separation_J_per_m2": 0.32, "shortest_distance_across_A": 2.99, "interface_dipole_eV": -0.53}, "standard_errors": {"work_of_separation_J_per_m2": 0.02, "electron_barrier_eV": 0.22, "hole_barrier_eV": 0.22, "interface_dipole_eV": 0.23, "shortest_distance_across_A": 0.07}, "definitions": {"electron_barrier_eV": "The substrate's conduction edge less the Fermi level.", "hole_barrier_eV": "The Fermi level less the substrate's valence edge.", "work_of_separation_J_per_m2": "The energy to part the interface into two relaxed slabs, with the film still strained.", "shortest_distance_across_A": "The shortest distance between an atom of the substrate and one of the film.", "interface_dipole_eV": "How far joining raises the film's levels against the substrate's, from where a common vacuum level puts them.", "standard_errors": "Rough allowances for tied endings, a field in a slab, charge in r²SCAN's bands or a semimetal's gap on the k-mesh. They aren't statistical, and leave out the method's own error."}, "search": ["the learned potential PET-MAD, with D3's dispersion, relaxed 32 placings of 2 pairs of endings, and has a work of separation of 0.26 J/m² for this one", "PbZrO₃ ends, before relaxing and in one cell of its face, in O₂, Pb₂Zr₂ at 0.4 Å, O₆ at 1.7 Å, O₂ at 1.9 Å (the cut goes through a plane of Pb₃Zr₄O₃, and leaves it partly filled, with Pb₂Zr₂O)", "C ends, before relaxing and in one cell of its face, in C₂, C₂ at 3.3 Å"], "other_endings": ["in the same DFT with PbZrO₃ ending in PbO₂, PbZr₂ at 0.4 Å, O₆ at 1.7 Å, O₂ at 1.9 Å (the cut goes through a plane of Pb₂Zr₄O₂, and leaves it partly filled, with PbZr₂O₂), which ranks 0.03 J/m² behind: electron barrier 2.35 eV, hole barrier 1.18 eV, dipole −0.30 eV and work of separation 0.28 J/m², with a bare ionisation energy of 5.54 eV for PbZrO₃ and C–O nearest across (its joined cell's furthest atom, of C, moved 1.38 Å; less sure, for a rearranged joined cell and a rearranged bare slab)", "another pair of endings ties with the first, in this ranking or in the potential's alone, so its values could have come first"], "bonding": "shortest distance across 2.99 Å (C–O, the film's atom first); contacts within 1.17 times their covalent radii and 0.7 Å of both atoms' shortest: none", "structure": {"cell_A": [[8.193, 0.0, 0.0], [0.0, 11.804, 0.0], [0.0, 0.0, 48.0]], "symbols": "O O Zr Zr Pb Pb O O O O O O O O O Pb Pb O Zr Zr Zr Zr O Pb Pb O O O O O O O O O O Pb Pb O Zr Zr Zr Zr O Pb Pb O O O O O O O O O O Pb Pb O Zr Zr Zr Zr O Pb Pb O O O O O O O O O O Pb Pb O Zr Zr Zr Zr O Pb Pb O O O O O O O O O O Pb Pb O Zr Zr Zr Zr O Pb Pb O O O O O O O O O O Pb Pb O Zr Zr Zr Zr O Pb Pb O O O O O O O O O Pb Pb Zr Zr O O C C C C C C C C C C C C C C C C C C C C C C C C C C C C C C C C C C C C C C C C C C C C C C C C C C C C C C C C C C C C C C C C C C C C C C C C C C C C C C C C C C C C C C C C C C C C C C C C C C C C C C C C C C C C C C C C C C C C C C C C C C C C C C C C C C C C C C C C C C C C C C C C C C C C C C C C C C C C C C C C", "substrate_atoms": 140, "positions_from_the_learned_potential_A": [[0.01, 1.43, 6.77], [4.1, 1.38, 6.84], [2.07, 1.3, 7.39], [6.13, 1.26, 7.38], [8.16, 4.05, 7.53], [4.18, 4.57, 7.59], [1.9, 2.95, 8.4], [6.3, 2.93, 8.36], [5.84, 5.67, 8.55], [2.52, 5.72, 8.58], [6.1, 11.78, 8.75], [2.06, 11.71, 8.67], [6.6, 8.8, 8.86], [1.73, 8.58, 9.08], [0.02, 4.57, 9.75], [3.66, 7.38, 9.73], [8.13, 7.49, 8.24], [4.12, 3.99, 9.97], [6.16, 10.19, 10.14], [1.99, 10.26, 10.16], [6.13, 4.52, 10.23], [2.07, 4.44, 10.2], [4.07, 9.98, 10.31], [8.17, 1.46, 10.47], [4.15, 1.39, 10.52], [8.19, 10.74, 10.58], [6.38, 2.8, 11.42], [1.81, 2.85, 11.47], [2.43, 0.03, 11.63], [5.75, 0.02, 11.64], [2.3, 5.98, 11.51], [5.98, 5.85, 11.69], [1.86, 9.05, 11.92], [6.35, 9.03, 11.89], [0.0, 1.11, 12.81], [4.1, 10.35, 12.82], [0.0, 10.28, 12.87], [4.1, 1.86, 12.95], [2.05, 7.37, 13.06], [6.14, 7.37, 13.06], [2.05, 1.47, 13.16], [6.14, 1.47, 13.16], [4.1, 7.76, 13.26], [0.0, 4.38, 13.34], [4.1, 4.45, 13.39], [0.0, 7.01, 13.4], [1.79, 3.09, 14.39], [6.41, 3.09, 14.39], [5.75, 5.9, 14.58], [2.44, 5.9, 14.58], [5.96, 0.0, 14.58], [2.23, 0.0, 14.58], [6.41, 8.72, 14.76], [1.79, 8.72, 14.76], [0.0, 4.79, 15.75], [4.1, 7.35, 15.76], [0.0, 7.42, 15.81], [4.1, 4.04, 15.89], [6.14, 10.34, 16.0], [2.05, 10.34, 16.0], [6.14, 4.43, 16.1], [2.05, 4.43, 16.1], [4.1, 9.95, 16.2], [0.0, 1.52, 16.29], [4.1, 1.45, 16.33], [0.0, 10.69, 16.34], [6.41, 2.82, 17.33], [1.79, 2.82, 17.33], [2.44, 0.0, 17.52], [5.75, 0.0, 17.52], [2.23, 5.9, 17.52], [5.96, 5.9, 17.52], [1.79, 8.99, 17.7], [6.41, 8.99, 17.7], [0.0, 1.11, 18.69], [4.1, 10.35, 18.71], [0.0, 10.28, 18.75], [4.1, 1.86, 18.84], [2.05, 7.37, 18.94], [6.14, 7.37, 18.94], [2.05, 1.47, 19.04], [6.14, 1.47, 19.04], [4.1, 7.76, 19.14], [0.0, 4.38, 19.23], [4.1, 4.45, 19.27], [0.0, 7.01, 19.28], [1.79, 3.09, 20.27], [6.41, 3.09, 20.27], [5.75, 5.9, 20.46], [2.44, 5.9, 20.46], [5.96, 0.0, 20.46], [2.23, 0.0, 20.46], [6.41, 8.72, 20.64], [1.79, 8.72, 20.64], [0.0, 4.79, 21.63], [4.1, 7.35, 21.65], [0.0, 7.42, 21.69], [4.1, 4.04, 21.78], [6.14, 10.34, 21.88], [2.05, 10.34, 21.88], [6.14, 4.43, 21.98], [2.05, 4.43, 21.98], [4.1, 9.95, 22.08], [8.15, 1.53, 22.2], [4.03, 1.45, 22.26], [0.0, 10.65, 22.2], [6.45, 2.89, 23.29], [1.82, 2.78, 23.15], [2.41, 11.78, 23.39], [5.75, 0.01, 23.36], [2.27, 5.82, 23.5], [6.03, 5.97, 23.33], [1.85, 8.98, 23.56], [6.35, 9.05, 23.61], [8.17, 1.09, 24.51], [4.15, 10.37, 24.51], [8.18, 10.29, 24.56], [4.05, 1.79, 24.72], [2.08, 7.37, 24.81], [6.13, 7.32, 24.79], [1.97, 1.49, 24.94], [6.11, 1.55, 24.97], [4.12, 7.78, 25.01], [7.91, 4.35, 25.57], [3.59, 4.36, 25.41], [0.02, 7.35, 25.16], [1.76, 3.15, 26.01], [6.48, 2.93, 26.28], [5.96, 6.12, 26.43], [2.46, 6.08, 26.43], [6.08, 11.74, 26.29], [2.07, 0.01, 26.38], [6.27, 8.8, 26.61], [1.94, 8.78, 26.58], [4.19, 7.26, 27.39], [8.15, 7.62, 27.43], [6.13, 10.42, 27.64], [2.08, 10.39, 27.63], [4.1, 10.21, 28.06], [0.01, 10.15, 28.11], [2.06, 6.6, 41.23], [2.74, 7.78, 41.22], [2.08, 6.62, 37.69], [1.39, 7.8, 37.69], [2.02, 6.62, 34.12], [2.69, 7.8, 34.42], [1.38, 6.61, 30.5], [0.7, 7.78, 30.89], [4.1, 7.78, 41.23], [4.79, 8.96, 41.22], [4.12, 7.8, 37.69], [3.44, 8.98, 37.69], [4.06, 7.8, 34.43], [4.74, 9.01, 34.55], [3.42, 7.77, 30.89], [2.75, 8.98, 31.07], [6.15, 6.6, 41.23], [6.84, 7.78, 41.22], [6.17, 6.62, 37.69], [5.49, 7.8, 37.69], [6.12, 6.63, 34.12], [6.79, 7.8, 34.43], [5.48, 6.6, 30.53], [4.8, 7.77, 30.9], [0.01, 7.78, 41.23], [0.69, 8.96, 41.22], [0.03, 7.8, 37.69], [7.54, 8.98, 37.69], [8.16, 7.8, 34.44], [0.64, 9.01, 34.56], [7.52, 7.78, 30.9], [6.84, 8.98, 31.09], [2.06, 8.96, 41.23], [2.74, 10.14, 41.22], [2.08, 8.98, 37.69], [1.39, 10.16, 37.69], [2.01, 9.01, 34.55], [2.69, 10.22, 34.45], [1.38, 8.99, 31.08], [0.69, 10.21, 31.0], [4.1, 10.14, 41.23], [4.79, 11.32, 41.22], [4.12, 10.16, 37.69], [3.44, 11.34, 37.69], [4.05, 10.22, 34.46], [4.74, 11.39, 34.16], [3.42, 10.21, 30.99], [2.75, 11.38, 30.61], [6.15, 8.96, 41.23], [6.84, 10.14, 41.22], [6.17, 8.98, 37.69], [5.49, 10.16, 37.69], [6.11, 9.01, 34.55], [6.79, 10.22, 34.45], [5.47, 8.98, 31.07], [4.79, 10.21, 30.99], [0.01, 10.14, 41.23], [0.69, 11.32, 41.22], [0.03, 10.16, 37.69], [7.54, 11.34, 37.69], [8.16, 10.22, 34.46], [0.64, 11.4, 34.16], [7.52, 10.21, 31.0], [6.85, 11.38, 30.62], [2.06, 11.32, 41.23], [2.74, 0.7, 41.22], [2.08, 11.34, 37.69], [1.39, 0.72, 37.69], [2.01, 11.39, 34.15], [2.69, 0.74, 33.77], [1.37, 11.38, 30.62], [0.7, 0.71, 30.16], [4.1, 0.7, 41.23], [4.79, 1.88, 41.22], [4.12, 0.72, 37.69], [3.44, 1.9, 37.69], [4.06, 0.73, 33.76], [4.73, 1.9, 33.43], [3.42, 0.72, 30.16], [2.75, 1.88, 29.78], [6.15, 11.32, 41.23], [6.84, 0.7, 41.22], [6.17, 11.34, 37.69], [5.49, 0.72, 37.69], [6.11, 11.4, 34.15], [6.78, 0.74, 33.76], [5.47, 11.37, 30.62], [4.79, 0.71, 30.16], [0.01, 0.7, 41.23], [0.69, 1.88, 41.22], [0.03, 0.72, 37.69], [7.54, 1.9, 37.69], [8.15, 0.74, 33.76], [0.65, 1.9, 33.43], [7.52, 0.71, 30.16], [6.84, 1.87, 29.78], [2.06, 1.88, 41.23], [2.74, 3.06, 41.22], [2.08, 1.9, 37.69], [1.39, 3.08, 37.69], [2.02, 1.9, 33.43], [2.7, 3.11, 33.29], [1.38, 1.87, 29.78], [0.7, 3.08, 29.62], [4.1, 3.06, 41.23], [4.79, 4.24, 41.22], [4.12, 3.08, 37.69], [3.44, 4.26, 37.69], [4.07, 3.11, 33.29], [4.74, 4.32, 33.42], [3.43, 3.08, 29.61], [2.75, 4.3, 29.73], [6.15, 1.88, 41.23], [6.84, 3.06, 41.22], [6.17, 1.9, 37.69], [5.49, 3.08, 37.69], [6.11, 1.91, 33.42], [6.79, 3.11, 33.29], [5.47, 1.87, 29.78], [4.8, 3.08, 29.62], [0.01, 3.06, 41.23], [0.69, 4.24, 41.22], [0.03, 3.08, 37.69], [7.54, 4.26, 37.69], [8.16, 3.1, 33.29], [0.64, 4.31, 33.41], [7.53, 3.08, 29.62], [6.85, 4.3, 29.74], [2.06, 4.24, 41.23], [2.74, 5.42, 41.22], [2.08, 4.26, 37.69], [1.39, 5.44, 37.69], [2.01, 4.31, 33.42], [2.69, 5.47, 33.74], [1.38, 4.3, 29.73], [0.71, 5.48, 30.07], [4.1, 5.42, 41.23], [4.79, 6.6, 41.22], [4.12, 5.44, 37.69], [3.44, 6.62, 37.69], [4.06, 5.49, 33.73], [4.74, 6.63, 34.12], [3.43, 5.46, 30.09], [2.75, 6.61, 30.51], [6.15, 4.24, 41.23], [6.84, 5.42, 41.22], [6.17, 4.26, 37.69], [5.49, 5.44, 37.69], [6.11, 4.32, 33.41], [6.79, 5.48, 33.73], [5.48, 4.29, 29.74], [4.81, 5.46, 30.1], [0.01, 5.42, 41.23], [0.69, 6.6, 41.22], [0.03, 5.44, 37.69], [7.54, 6.62, 37.69], [8.17, 5.49, 33.73], [0.65, 6.63, 34.12], [7.53, 5.47, 30.08], [6.85, 6.61, 30.52]], "relaxed_positions_A": [[0.01, 1.43, 6.77], [4.1, 1.38, 6.84], [2.07, 1.3, 7.39], [6.13, 1.26, 7.38], [8.16, 4.05, 7.53], [4.18, 4.57, 7.59], [1.9, 2.95, 8.4], [6.3, 2.93, 8.36], [5.84, 5.67, 8.55], [2.52, 5.72, 8.58], [6.1, 11.78, 8.75], [2.06, 11.71, 8.67], [6.6, 8.8, 8.86], [1.73, 8.58, 9.08], [0.02, 4.57, 9.75], [3.66, 7.38, 9.73], [8.13, 7.49, 8.24], [4.12, 3.99, 9.97], [6.16, 10.19, 10.14], [1.99, 10.26, 10.16], [6.13, 4.52, 10.23], [2.07, 4.44, 10.2], [4.07, 9.98, 10.31], [8.17, 1.46, 10.47], [4.15, 1.39, 10.52], [8.19, 10.74, 10.58], [6.38, 2.8, 11.42], [1.81, 2.85, 11.47], [2.43, 0.03, 11.63], [5.75, 0.02, 11.64], [2.3, 5.98, 11.51], [5.98, 5.85, 11.69], [1.86, 9.05, 11.92], [6.35, 9.03, 11.89], [0.0, 1.11, 12.81], [4.1, 10.35, 12.82], [0.0, 10.28, 12.87], [4.1, 1.86, 12.95], [2.05, 7.37, 13.06], [6.14, 7.37, 13.06], [2.05, 1.47, 13.16], [6.14, 1.47, 13.16], [4.1, 7.76, 13.26], [0.0, 4.38, 13.34], [4.1, 4.45, 13.39], [0.0, 7.01, 13.4], [1.79, 3.09, 14.39], [6.41, 3.09, 14.39], [5.75, 5.9, 14.58], [2.44, 5.9, 14.58], [5.96, 0.0, 14.58], [2.23, 0.0, 14.58], [6.41, 8.72, 14.76], [1.79, 8.72, 14.76], [0.0, 4.79, 15.75], [4.1, 7.35, 15.76], [0.0, 7.42, 15.81], [4.1, 4.04, 15.89], [6.14, 10.34, 16.0], [2.05, 10.34, 16.0], [6.14, 4.43, 16.1], [2.05, 4.43, 16.1], [4.1, 9.95, 16.2], [0.0, 1.52, 16.29], [4.1, 1.45, 16.33], [0.0, 10.69, 16.34], [6.41, 2.82, 17.33], [1.79, 2.82, 17.33], [2.44, 0.0, 17.52], [5.75, 0.0, 17.52], [2.23, 5.9, 17.52], [5.96, 5.9, 17.52], [1.79, 8.99, 17.7], [6.41, 8.99, 17.7], [0.0, 1.11, 18.69], [4.1, 10.35, 18.71], [0.0, 10.28, 18.75], [4.1, 1.86, 18.84], [2.05, 7.37, 18.94], [6.14, 7.37, 18.94], [2.05, 1.47, 19.04], [6.14, 1.47, 19.04], [4.1, 7.76, 19.14], [0.0, 4.38, 19.23], [4.1, 4.45, 19.27], [0.0, 7.01, 19.28], [1.79, 3.09, 20.27], [6.41, 3.09, 20.27], [5.75, 5.9, 20.46], [2.44, 5.9, 20.46], [5.96, 0.0, 20.46], [2.23, 0.0, 20.46], [6.41, 8.72, 20.64], [1.79, 8.72, 20.64], [0.0, 4.79, 21.63], [4.1, 7.35, 21.65], [0.0, 7.42, 21.69], [4.1, 4.04, 21.78], [6.14, 10.34, 21.88], [2.05, 10.34, 21.88], [6.14, 4.43, 21.98], [2.05, 4.43, 21.98], [4.1, 9.95, 22.08], [8.16, 1.53, 22.19], [4.03, 1.44, 22.24], [0.0, 10.63, 22.23], [6.5, 2.93, 23.33], [1.79, 2.77, 23.14], [2.42, 11.79, 23.39], [5.75, 0.02, 23.36], [2.29, 5.79, 23.54], [6.02, 5.97, 23.33], [1.88, 8.98, 23.58], [6.35, 9.05, 23.63], [8.17, 1.06, 24.51], [4.13, 10.39, 24.51], [8.18, 10.3, 24.59], [4.05, 1.83, 24.7], [2.06, 7.37, 24.82], [6.12, 7.34, 24.76], [1.97, 1.48, 24.93], [6.1, 1.54, 24.97], [4.13, 7.74, 25.07], [7.89, 4.29, 25.37], [3.54, 4.39, 25.41], [0.02, 7.37, 25.14], [1.73, 3.18, 25.98], [6.52, 2.91, 26.29], [6.09, 6.19, 26.5], [2.42, 6.09, 26.47], [6.04, 11.74, 26.28], [2.11, 0.01, 26.35], [6.3, 8.84, 26.61], [1.97, 8.81, 26.56], [4.14, 7.34, 27.38], [8.0, 7.42, 27.39], [6.14, 10.45, 27.66], [2.05, 10.4, 27.63], [4.1, 10.22, 28.12], [0.01, 10.3, 28.14], [2.08, 6.63, 41.12], [2.77, 7.81, 41.12], [2.1, 6.65, 37.59], [1.42, 7.83, 37.59], [1.95, 6.64, 34.09], [2.63, 7.81, 34.4], [1.43, 6.63, 30.59], [0.75, 7.79, 30.96], [4.13, 7.81, 41.12], [4.82, 8.99, 41.12], [4.15, 7.83, 37.59], [3.47, 9.01, 37.59], [4.0, 7.81, 34.4], [4.68, 9.02, 34.53], [3.48, 7.79, 30.96], [2.8, 9.0, 31.13], [6.18, 6.63, 41.12], [6.86, 7.81, 41.12], [6.2, 6.65, 37.59], [5.52, 7.83, 37.59], [6.05, 6.64, 34.09], [6.73, 7.81, 34.4], [5.53, 6.62, 30.6], [4.85, 7.79, 30.96], [0.04, 7.81, 41.12], [0.72, 8.99, 41.12], [0.06, 7.83, 37.59], [7.57, 9.01, 37.59], [8.1, 7.81, 34.4], [0.58, 9.01, 34.53], [7.57, 7.79, 30.96], [6.9, 9.0, 31.14], [2.08, 8.99, 41.12], [2.77, 10.17, 41.12], [2.1, 9.01, 37.59], [1.42, 10.19, 37.59], [1.96, 9.01, 34.54], [2.63, 10.22, 34.45], [1.43, 9.0, 31.14], [0.75, 10.22, 31.07], [4.13, 10.17, 41.12], [4.82, 11.35, 41.12], [4.15, 10.19, 37.59], [3.47, 11.37, 37.59], [4.0, 10.23, 34.46], [4.68, 11.41, 34.18], [3.48, 10.21, 31.05], [2.81, 11.39, 30.71], [6.18, 8.99, 41.12], [6.86, 10.17, 41.12], [6.2, 9.01, 37.59], [5.52, 10.19, 37.59], [6.05, 9.01, 34.54], [6.73, 10.22, 34.46], [5.52, 9.0, 31.14], [4.85, 10.21, 31.05], [0.04, 10.17, 41.12], [0.72, 11.35, 41.12], [0.06, 10.19, 37.59], [7.57, 11.37, 37.59], [8.1, 10.22, 34.46], [0.58, 11.41, 34.18], [7.58, 10.22, 31.07], [6.9, 11.39, 30.72], [2.08, 11.35, 41.12], [2.77, 0.73, 41.12], [2.1, 11.37, 37.59], [1.42, 0.75, 37.59], [1.95, 11.4, 34.18], [2.63, 0.75, 33.79], [1.43, 11.39, 30.72], [0.76, 0.73, 30.3], [4.13, 0.73, 41.12], [4.82, 1.91, 41.12], [4.15, 0.75, 37.59], [3.47, 1.93, 37.59], [4.01, 0.75, 33.79], [4.68, 1.91, 33.43], [3.48, 0.73, 30.27], [2.8, 1.88, 29.9], [6.18, 11.35, 41.12], [6.86, 0.73, 41.12], [6.2, 11.37, 37.59], [5.52, 0.75, 37.59], [6.05, 11.4, 34.18], [6.73, 0.75, 33.79], [5.53, 11.38, 30.71], [4.85, 0.72, 30.27], [0.04, 0.73, 41.12], [0.72, 1.91, 41.12], [0.06, 0.75, 37.59], [7.57, 1.93, 37.59], [8.1, 0.75, 33.79], [0.59, 1.91, 33.44], [7.58, 0.73, 30.3], [6.9, 1.89, 29.9], [2.08, 1.91, 41.12], [2.77, 3.09, 41.12], [2.1, 1.93, 37.59], [1.42, 3.11, 37.59], [1.96, 1.91, 33.44], [2.63, 3.11, 33.27], [1.43, 1.89, 29.91], [0.75, 3.09, 29.73], [4.13, 3.09, 41.12], [4.82, 4.27, 41.12], [4.15, 3.11, 37.59], [3.47, 4.29, 37.59], [4.0, 3.11, 33.26], [4.69, 4.32, 33.37], [3.48, 3.09, 29.73], [2.8, 4.31, 29.83], [6.18, 1.91, 41.12], [6.86, 3.09, 41.12], [6.2, 1.93, 37.59], [5.52, 3.11, 37.59], [6.05, 1.91, 33.44], [6.73, 3.11, 33.27], [5.53, 1.88, 29.9], [4.85, 3.09, 29.73], [0.04, 3.09, 41.12], [0.72, 4.27, 41.12], [0.06, 3.11, 37.59], [7.57, 4.29, 37.59], [8.1, 3.11, 33.27], [0.59, 4.32, 33.37], [7.58, 3.09, 29.73], [6.9, 4.31, 29.85], [2.08, 4.27, 41.12], [2.77, 5.45, 41.12], [2.1, 4.29, 37.59], [1.42, 5.47, 37.59], [1.96, 4.32, 33.37], [2.63, 5.49, 33.7], [1.43, 4.31, 29.83], [0.76, 5.48, 30.18], [4.13, 5.45, 41.12], [4.82, 6.63, 41.12], [4.15, 5.47, 37.59], [3.47, 6.65, 37.59], [4.01, 5.49, 33.69], [4.68, 6.64, 34.09], [3.48, 5.48, 30.17], [2.8, 6.62, 30.59], [6.18, 4.27, 41.12], [6.86, 5.45, 41.12], [6.2, 4.29, 37.59], [5.52, 5.47, 37.59], [6.06, 4.32, 33.37], [6.73, 5.49, 33.7], [5.53, 4.3, 29.84], [4.85, 5.47, 30.18], [0.04, 5.45, 41.12], [0.72, 6.63, 41.12], [0.06, 5.47, 37.59], [7.57, 6.65, 37.59], [8.1, 5.49, 33.7], [0.59, 6.64, 34.09], [7.58, 5.48, 30.18], [6.9, 6.62, 30.6]], "largest_force_eV_per_A": 0.249}, "notes_on_the_results": {"warnings": ["PbZrO₃'s bare levels, and so the dipole, are those of its partly filled plane, and may be far from a real surface's. So may the line-up, where the crystals hardly bond.", "C has few states at its Fermi level, which its faces, strain or doping can therefore move, and it's calculated without spin–orbit coupling. On this k-mesh its slab shows a gap of 0.41 eV, within which that level is unsure, and the standard errors allow half of it.", "The joined cell has rearranged, moving an atom of C in C by 1.4 Å, and another search could end elsewhere.", "Alone, the slab of C has rearranged, moving an atom of C by 1.3 Å, much as in the joined cell. Its bare levels are that slab's, and the work is measured against it."]}, "run_times": ["structure search with the learned potential PET-MAD and D3 (300 atoms): 2,019 s on 16 vCPUs (AMD EPYC).", "r²SCAN+rVV10 potentials and edges of a bulk crystal in our DFT code (40 atoms): 16 s on 16 vCPUs (Intel Xeon).", "HSE06 band edges of a bulk crystal in our DFT code (40 atoms): 50 s on 60 vCPUs (AMD EPYC).", "r²SCAN+rVV10 relaxation of a slab in our DFT code, 6 runs (140 to 300 atoms): 103 to 1,279 s each on 16 vCPUs (AMD EPYC, Intel Xeon).", "r²SCAN+rVV10 single point of a slab in our DFT code, 4 runs (140 to 300 atoms): 174 to 563 s each on 60 vCPUs (AMD EPYC, Intel Xeon).", "r²SCAN+rVV10 single point of a slab in our DFT code (160 atoms): 104 s on 16 vCPUs (AMD EPYC)."]}